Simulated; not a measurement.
{"property": "nucleation of a metal on a surface: a small cluster, flat against heaped", "metal": "Mo", "atoms": 3, "substrate": "bare WC(0001), ending in W", "series": ["Mo clusters on bare WC(0001), ending in W, by the number of atoms", "Clusters of 3 atoms on bare WC(0001), ending in W, by the metal", "Clusters of 3 Mo atoms, by the substrate"], "slab": "The slab was cut from the bulk crystal, with 7 atomic layers, and W outermost on both sides. The lowest 3 are held at the bulk's places. Its cell has 84 atoms.", "method": "Plane-wave PAW DFT, with a dipole correction, a 3×3 k-mesh and 0.15 eV of Gaussian smearing, from which the energies are extrapolated to none. r²SCAN+rVV10 (cutoff 450 eV) chose the structures. RPBE (420 eV) and PBEsol (420 eV) relaxed those again wherever they give a value, with no wider search. All are on r²SCAN+rVV10's lattice. In the DFT code each final energy had a search for lower electronic states with collinear spins, which doesn't try every magnetic order. There is no spin–orbit, zero-point or thermal term, and no vibrations were calculated. The free atom is in each method's lowest state, which needn't be the real atom's.", "search": "The learned potentials PET-MAD-S v1.6.0 and PET-OMat-S v1.0.0 (with D3) and a third one relaxed 370 random, grown and altered starts, and any that split or came within 4.3 Å of its periodic image was dropped. r²SCAN+rVV10 at 450 eV on a 2×2 k-mesh shifted off Γ began to relax 10 of their low structures, and went on with 5, of which 2 had the full settings. A potential also chose some of the relaxations' steps, but every structure here ends on DFT's own forces (at most 0.06 eV/Å, or 0.08 in the other relaxed methods).", "definitions": "A cluster is heaped if an atom sits on top of others, or stands over 1.2 Å above one and clearly further from the slab, so an upright one counts. Any other is called flat, and can be tilted, puckered or even three-dimensional. Either may be a saddle. One under which a bond of the slab has parted counts apart, as reacted. Reactions, alloying and defects weren't searched for. But for their difference, the energies are of the lower of flat and heaped, and a positive binding is a gain.", "known_errors": "This method missed our own marks against measurements. In r²SCAN+rVV10, dimers' binding on metals had a median error of 47% (0.09 eV; always guessing the measured median gives 34%), too strong in 6 of 14, with the right sign in 10 of 11 changes over 0.1 eV. Lone atoms' binding, nearly all on metals, had a median error of 26% (0.53 eV; always guessing the measured median gives 15%), too strong in 21 of 26, with the right sign in 48 of 62 changes over 0.1 eV. Whether the flat cluster of six is the lower gave the observed wetting in 50 of 59 pairs, and wrongly said 'wets' in 9 and 'does not wet' in 0, while guessing that metals alone are wetted gets 50. No nitride, silica or passivated face was among these. A search of twice the effort from another seed, on 25 random pairs of this sort, ended over 0.1 eV lower for 8 of 129 structures and as much higher for 1 (by at most 1.2 eV, or 11% of that one's binding against free atoms). It found 6 forms that the first hadn't, and missed 3. With a denser mesh (and a metal one layer thicker) or a wider sheet, the binding per atom of 12 clusters of four against free atoms moved by at most 0.09 eV (2%). Heaped less flat moved by at most 0.11 eV (10% of its mean size), but for one case whose new search missed the lowest heap, by 2.0 eV.", "energies_eV": {"binding per atom, against lone adatoms": {"r²SCAN+rVV10": 0.27, "RPBE": 0.25, "PBEsol": 0.35}, "binding of the last atom, against a lone adatom": {"r²SCAN+rVV10": 0.6, "RPBE": 0.52, "PBEsol": 0.72}, "energy per atom over the bulk metal": {"r²SCAN+rVV10": 1.14, "RPBE": 1.02, "PBEsol": 1.16}, "binding per atom, against free atoms": {"r²SCAN+rVV10": 4.84, "RPBE": 4.63, "PBEsol": 5.96}}, "agreement_on_the_sign": {"binding per atom, against lone adatoms": "all 3 methods agree"}, "forms_not_found": {"heaped": "Of the heaped structures that r²SCAN+rVV10 followed, 1 became flat."}, "structures_in_r²SCAN+rVV10": {"surface_cell_ang": [[10.07, 0.0], [-5.04, 8.72]], "flat": {"shape": "planar", "raised_atoms": 0, "distances_between_neighbours_ang": [2.4, 2.43, 3.09], "each_atom's_nearest_in_the_slab_ang": ["W 2.53, W 2.57", "W 2.51, W 2.61", "W 2.55, W 2.61, W 2.71"], "heights_over_the_clean_slab's_highest_atom_but_H_ang": [2.09, 2.07, 2.05], "largest_move_of_a_slab_atom_but_H_ang": 0.11, "bader_charge_e": -0.23, "atoms'_Hirshfeld_moments_muB": [0.4, 0.0, 0.2], "moment_of_the_cell_muB": 0.7, "work_function_eV": 3.6, "binding_within_the_cluster_lifted_off_and_frozen_eV": 3.76, "binding_of_that_frozen_cluster_to_the_slab_eV": 10.77, "distance_to_its_periodic_image_ang": 7.4, "atoms_from_its_middle_ang": ["Mo 0.77 1.48 0.02", "Mo -1.23 0.11 0.00", "Mo 0.46 -1.59 -0.02"], "nearest_slab_atoms_ang": ["W -1.37 1.55 -2.04", "W 1.14 -0.02 -1.99", "W 1.16 -2.93 -2.08", "W 1.13 2.93 -2.07", "W -1.37 -1.54 -2.02", "W -3.88 0.02 -2.06"]}}, "lone_adatom": {"binding_against_the_free_atom_eV": {"r²SCAN+rVV10": 4.57, "RPBE": 4.38, "PBEsol": 5.61}, "in_r²SCAN+rVV10": {"each_atom's_nearest_in_the_slab_ang": ["W 2.52, W 2.52, W 2.52"], "heights_over_the_clean_slab's_highest_atom_but_H_ang": [1.89], "largest_move_of_a_slab_atom_but_H_ang": 0.03, "bader_charge_e": -0.06, "atoms'_Hirshfeld_moments_muB": [0.0], "moment_of_the_cell_muB": 0.0, "work_function_eV": 4.2}}, "free_atom's_unpaired_electrons": {"r²SCAN+rVV10": 6.0, "RPBE": 6.0, "PBEsol": 6.0}, "bulk_metal_cohesive_energy_eV": {"r²SCAN+rVV10": 5.99, "RPBE": 5.65, "PBEsol": 7.12}, "clean_slab_in_r²SCAN+rVV10": {"work_function_eV": 5.18}, "other_runs": "Those of the lone adatom, the clean slab and the other references are in this pair's record of two atoms, and each smaller cluster's in its own.", "run_times": ["relaxations with a learned potential, and not DFT, 4 runs (87 atoms): 2 to 19 s each on one shared H100.", "search for a cluster's structures on the learned potential PET-MAD-S v1.6.0 (87 atoms): 353 s on 8 vCPUs (Intel Xeon).", "search for a cluster's structures on the learned potential PET-OMat-S v1.0.0 (87 atoms): 485 s on 8 vCPUs (AMD EPYC).", "r²SCAN+rVV10 points of a first look at a cluster, in the DFT code, 4 runs (87 atoms): 267 to 386 s each on 8 vCPUs (AMD EPYC, Intel Xeon).", "r²SCAN+rVV10 points of a first look at a cluster (first steps chosen on PET-MAD-S v1.6.0, corrected to them), in the DFT code, 4 runs (87 atoms): 273 to 570 s each on 8 vCPUs (AMD EPYC, Intel Xeon).", "r²SCAN+rVV10 points of a first look at a cluster (first steps chosen on PET-OMat-S v1.0.0, corrected to them), in the DFT code, 2 runs (87 atoms): 304 to 558 s each on 8 vCPUs (Intel Xeon).", "r²SCAN+rVV10 points that relax a cluster (first steps chosen on PET-MAD-S v1.6.0, corrected to them), in the DFT code, 3 runs (87 atoms): 316 to 1,567 s each on 8 vCPUs (AMD EPYC, Intel Xeon).", "r²SCAN+rVV10 points that relax a cluster (first steps chosen on PET-OMat-S v1.0.0, corrected to them), in the DFT code (87 atoms): 159 s on 8 vCPUs (AMD EPYC).", "r²SCAN+rVV10 points that relax a cluster, with the search for lower states (first steps chosen on PET-OMat-S v1.0.0, corrected to them), in the DFT code (87 atoms): 1,774 s on 16 vCPUs (Intel Xeon).", "r²SCAN+rVV10 points that relax a cluster, with the search for lower states (first steps chosen on PET-MAD-S v1.6.0, corrected to them), in the DFT code (87 atoms): 1,150 s on 16 vCPUs (AMD EPYC).", "RPBE points that relax a cluster, with the search for lower states (first steps chosen on PET-OMat-S v1.0.0, corrected to them), in the DFT code (87 atoms): 939 s on 16 vCPUs (Intel Xeon).", "PBEsol points that relax a cluster, with the search for lower states (first steps chosen on PET-OMat-S v1.0.0, corrected to them), in the DFT code (87 atoms): 471 s on 16 vCPUs (AMD EPYC).", "r²SCAN+rVV10 single points of a cluster lifted off its slab, with the search for lower states, in the DFT code (3 atoms): 66 s on 8 vCPUs (AMD EPYC)."]}